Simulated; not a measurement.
{"formula": "MnThTe3", "space_group": "Cmcm", "property": "Bader charges", "method": {"name": "r²SCAN+rVV10, with Bader's analysis of the density", "program": "our DFT code", "known_error": "In our tests on over 100 crystals, our DFT code's and VASP's mean charges of an element differed by 0.01 e in the median, and by about 0.3 e at most, in perchlorates, where our DFT code's match a calculation with all the electrons."}, "notes": ["Sites are numbered by element in the order of the structure's list, and are given only where an element's atoms differ by 0.05 e or more.", "A Bader charge is not an oxidation state: in a salt it's usually smaller, and in an alloy it also counts how the atoms share the space.", "Our own script averages the atoms' charges, and gives any maximum of the density on a bond between two like atoms of a non-metal or metalloid to those atoms.", "The values leave out spin–orbit coupling.", "The remaining notes are on the crystal's structure and ground state.", "Without a U, the gap in r²SCAN+rVV10 of a compound with moments on an open d shell can be several times too narrow.", "With spin–orbit coupling a gap in r²SCAN+rVV10 is usually too narrow, so it needn't be nearer the real one than the gap without.", "r²SCAN+rVV10 can choose the wrong magnetic order, or give one to a crystal that really has none."], "caution": "The crystal's structure or ground state is in some doubt; see the notes after the results.", "structure": {"cell": {"a": 4.295, "b": 13.674, "c": 10.011}, "sites": [["Mn", "4a", 0, 0, 0], ["Th", "4c", 0, 0.2484, 0.25], ["Te", "4c", 0, 0.9187, 0.25], ["Te", "8f", 0, 0.3565, 0.5557]], "relaxed_in": "r²SCAN+rVV10", "starting_structure": "a guess, made by putting other elements into another crystal's structure, and relaxing or resizing it with learned potentials"}, "values": {"mean_charges_e": {"Mn": 1.01, "Th": 1.99, "Te": -1.0}, "charges_of_unlike_sites_e": {"Te1": -0.97, "Te2": -1.02}, "mean_basin_volumes_Å3": {"Mn": 13.9, "Th": 23.4, "Te": 36.5}}, "ground_state": {"method": "r²SCAN+rVV10", "program": "our DFT code", "energy_above_hull_meV_per_atom": 0, "magnetic_order": "antiferromagnetic"}, "notes_on_the_results": {"notes": ["The remaining notes are on the crystal's structure and ground state.", "The ground state's band edges weren't searched for again with spin–orbit coupling, so its gap with that may be too wide."]}, "run_times": {"this_property": ["Our DFT code, r²SCAN+rVV10 single point with Bader charges (20 atoms, 144 k-points, spin-polarised): 1.8 min on 16 vCPUs (Intel Xeon)."]}}